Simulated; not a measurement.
{"formula": "BaYGe4N7", "space_group": "P6_3mc", "property": "phonon spectrum", "method": {"name": "harmonic phonons by finite displacements in r²SCAN", "program": "The DFT code for the forces and phonopy 4.13 for the interpolation, with our own scripts for the force constants and sums", "known_error": "In our tests of r²SCAN on insulators without moments, the highest optical frequency at Γ, without any longitudinal shift, was typically 1.3% from the measured one (91 crystals) and the entropy at 298 K 1.2% (62), with nine in ten within about 6 and 4%, but one soft polar mode was 30% too low."}, "notes": ["The force constants are from frozen waves at 4 distinct wavevectors, on a superlattice that is at least 12 Å across.", "The LO–TO splitting is from Born charges and ε∞ found by perturbation theory with r²SCAN.", "The optical frequencies at Γ are without the shift of the longitudinal modes.", "The sums over the modes are given whether or not the crystal survives to each temperature, and leave out anharmonicity and thermal expansion.", "An instability between the calculated wavevectors could be missed, as could a weak one to a uniform strain.", "The Debye temperature is that of a Debye spectrum with the same mean frequency, and can lie far from the usual one, which rests on the sound waves.", "The dispersion's lines are in the reciprocal axes of the conventional cell, and run from Γ up to the wave that doubles the primitive cell. A point with * is interpolated, which is least sure for the lowest branches, and can make a real mode imaginary. At ζ = 0 the longitudinal modes have their shift for that direction.", "The remaining notes are on the crystal's structure and ground state.", "The gap in r²SCAN is typically 20 to 30% too narrow, by our tests."], "structure": {"cell": {"a": 6.288, "c": 10.272}, "sites": [["Ba", "2b", "1/3", "2/3", 0], ["Y", "2b", "1/3", "2/3", 0.3724], ["Ge", "2a", 0, 0, 0.448], ["Ge", "6c", 0.1734, 0.8266, 0.6828], ["N", "2a", 0, 0, 0.2563], ["N", "6c", 0.1581, 0.8419, 0.5053], ["N", "6c", 0.4933, 0.5067, 0.7398]], "relaxed_in": "r²SCAN", "starting_structure": "a guess, made by putting other elements into another crystal's structure, and relaxing or resizing it with learned potentials"}, "values": {"has_imaginary_modes": false, "highest_frequency_cm-1": 861, "optical_frequencies_at_gamma_cm-1": [51, 81, 81, 92, 96, 97, 97, 101, 104, 104, 135, 135, 159, 159, 162, 162, 181, 186, 186, 195, 195, 201, 202, 204, 204, 219, 219, 258, 263, 263, 272, 272, 291, 291, 304, 316, 316, 337, 362, 362, 363, 363, 371, 394, 424, 496, 496, 505, 505, 580, 615, 621, 621, 629, 629, 644, 644, 650, 650, 683, 687, 689, 715, 725, 725, 729, 744, 744, 763, 782, 782, 789, 789, 833, 857], "highest_longitudinal_frequency_at_gamma_cm-1": 861, "frequencies_at_zone_boundary_cm-1": {"A": [58, 58, 58, 58, 74, 74, 93, 93, 99, 99, 99, 99, 129, 129, 145, 145, 145, 145, 179, 179, 179, 179, 196, 196, 202, 202, 202, 202, 203, 203, 272, 272, 272, 272, 302, 302, 302, 302, 305, 305, 358, 358, 362, 362, 362, 362, 417, 417, 501, 501, 501, 501, 624, 624, 624, 624, 627, 627, 648, 648, 648, 648, 688, 688, 719, 719, 734, 734, 734, 734, 756, 756, 786, 786, 786, 786, 859, 859], "M": [78, 80, 83, 87, 93, 94, 97, 100, 119, 125, 134, 135, 143, 152, 153, 156, 163, 165, 170, 184, 189, 190, 194, 200, 203, 211, 226, 232, 234, 246, 253, 264, 266, 266, 280, 290, 302, 303, 308, 318, 320, 331, 344, 359, 361, 384, 402, 437, 498, 514, 518, 549, 572, 616, 621, 626, 627, 632, 645, 647, 670, 680, 685, 694, 706, 712, 721, 733, 737, 742, 768, 784, 788, 793, 817, 821, 831, 842], "L": [80, 80, 84, 84, 96, 96, 103, 103, 115, 115, 137, 137, 143, 143, 148, 148, 167, 167, 182, 182, 190, 190, 197, 197, 214, 214, 230, 230, 230, 230, 259, 259, 265, 265, 289, 289, 298, 298, 313, 313, 328, 328, 352, 352, 371, 371, 422, 422, 506, 506, 533, 533, 592, 592, 624, 624, 629, 629, 646, 646, 679, 679, 688, 688, 707, 707, 730, 730, 738, 738, 779, 779, 786, 786, 817, 817, 839, 839]}, "dispersion_cm-1": {"(ζ, 0, 0)": {"ζ = 0": [0, 0, 0, 51, 81, 81, 92, 96, 97, 101, 104, 104, 108, 135, 135, 159, 160, 162, 162, 181, 186, 188, 195, 200, 201, 202, 204, 205, 219, 219, 258, 263, 263, 272, 280, 291, 304, 316, 316, 316, 337, 362, 363, 363, 371, 379, 394, 424, 496, 496, 505, 533, 580, 615, 621, 621, 629, 632, 644, 650, 650, 683, 687, 688, 689, 715, 725, 725, 729, 744, 763, 780, 782, 789, 789, 823, 833, 857], "ζ = 1/4*": [53, 56, 77, 85, 90, 92, 93, 100, 102, 113, 118, 120, 131, 135, 139, 159, 162, 169, 169, 171, 182, 188, 189, 192, 204, 206, 219, 220, 230, 234, 250, 259, 273, 275, 286, 293, 294, 309, 316, 317, 326, 341, 355, 361, 370, 388, 392, 430, 497, 507, 509, 541, 577, 615, 621, 627, 628, 633, 644, 649, 652, 682, 691, 693, 696, 697, 724, 731, 742, 750, 754, 783, 786, 789, 805, 823, 832, 850], "ζ = 1/2": [78, 80, 83, 87, 93, 94, 97, 100, 119, 125, 134, 135, 143, 152, 153, 156, 163, 165, 170, 184, 189, 190, 194, 200, 203, 211, 226, 232, 234, 246, 253, 264, 266, 266, 280, 290, 302, 303, 308, 318, 320, 331, 344, 359, 361, 384, 402, 437, 498, 514, 518, 549, 572, 616, 621, 626, 627, 632, 645, 647, 670, 680, 685, 694, 706, 712, 721, 733, 737, 742, 768, 784, 788, 793, 817, 821, 831, 842]}, "(ζ, ζ, 0)": {"ζ = 0": [0, 0, 0, 51, 81, 81, 92, 96, 97, 101, 104, 104, 108, 135, 135, 159, 160, 162, 162, 181, 186, 188, 195, 200, 201, 202, 204, 205, 219, 219, 258, 263, 263, 272, 280, 291, 304, 316, 316, 316, 337, 362, 363, 363, 371, 379, 394, 424, 496, 496, 505, 533, 580, 615, 621, 621, 629, 632, 644, 650, 650, 683, 687, 688, 689, 715, 725, 725, 729, 744, 763, 780, 782, 789, 789, 823, 833, 857], "ζ = 1/3*": [84, 85, 86, 86, 90, 90, 102, 126, 129, 129, 138, 138, 151, 151, 151, 153, 170, 173, 175, 175, 180, 180, 193, 193, 216, 216, 220, 227, 250, 250, 254, 262, 262, 272, 286, 286, 298, 298, 315, 316, 330, 330, 334, 338, 374, 374, 424, 424, 510, 510, 534, 534, 571, 615, 624, 624, 631, 631, 643, 649, 672, 682, 682, 694, 712, 712, 726, 726, 741, 741, 770, 787, 787, 791, 820, 820, 829, 839], "ζ = 1/2": [78, 80, 83, 87, 93, 94, 97, 100, 119, 125, 134, 135, 143, 152, 153, 156, 163, 165, 170, 184, 189, 190, 194, 200, 203, 211, 226, 232, 234, 246, 253, 264, 266, 266, 280, 290, 302, 303, 308, 318, 320, 331, 344, 359, 361, 384, 402, 437, 498, 514, 518, 549, 572, 616, 621, 626, 627, 632, 645, 647, 670, 680, 685, 694, 706, 712, 721, 733, 737, 742, 768, 784, 788, 793, 817, 821, 831, 842]}, "(0, 0, ζ)": {"ζ = 0": [0, 0, 0, 51, 81, 81, 92, 96, 97, 97, 104, 104, 112, 135, 135, 159, 159, 162, 162, 181, 186, 186, 195, 195, 202, 204, 205, 206, 219, 219, 258, 263, 263, 272, 272, 291, 291, 316, 316, 336, 340, 362, 362, 363, 363, 371, 408, 424, 496, 496, 505, 505, 615, 621, 621, 629, 629, 637, 644, 644, 650, 650, 687, 689, 715, 725, 725, 727, 744, 744, 745, 763, 782, 782, 789, 789, 857, 861], "ζ = 1/4*": [31, 31, 57, 59, 75, 75, 87, 96, 98, 98, 103, 103, 113, 136, 136, 155, 155, 168, 168, 170, 187, 187, 191, 194, 194, 202, 203, 204, 213, 213, 266, 266, 274, 274, 278, 293, 293, 312, 312, 325, 348, 362, 362, 363, 363, 367, 411, 422, 498, 498, 503, 503, 619, 621, 621, 627, 627, 634, 645, 645, 649, 649, 687, 689, 716, 724, 728, 728, 741, 741, 749, 761, 784, 784, 789, 789, 857, 860], "ζ = 1/2": [58, 58, 58, 58, 74, 74, 93, 93, 99, 99, 99, 99, 129, 129, 145, 145, 145, 145, 179, 179, 179, 179, 196, 196, 202, 202, 202, 202, 203, 203, 272, 272, 272, 272, 302, 302, 302, 302, 305, 305, 358, 358, 362, 362, 362, 362, 417, 417, 501, 501, 501, 501, 624, 624, 624, 624, 627, 627, 648, 648, 648, 648, 688, 688, 719, 719, 734, 734, 734, 734, 756, 756, 786, 786, 786, 786, 859, 859]}}, "density_of_states": {"bin_width_cm-1": 50, "percent_of_modes": [0, 9, 10, 13, 7, 9, 8, 4, 2, 1, 5, 1, 9, 6, 7, 5, 4, 0]}, "mean_frequency_cm-1": 396, "mean_frequency_by_element_cm-1": {"Ba": 93, "Y": 191, "Ge": 272, "N": 540}, "debye_temperature_of_the_mean_frequency_K": 760, "widest_gap_cm-1": 59, "branch_groups": [{"branches": 48, "range_cm-1": [0, 437], "kinetic_energy_percent": {"Ge": 45, "N": 30, "Ba": 12, "Y": 12}}, {"branches": 4, "range_cm-1": [496, 549], "kinetic_energy_percent": {"N": 94}}, {"branches": 24, "range_cm-1": [571, 823], "kinetic_energy_percent": {"N": 91}}, {"branches": 2, "range_cm-1": [829, 861], "kinetic_energy_percent": {"N": 94}}], "zero_point_energy_meV_per_atom": 73.7, "vibrational_free_energy_meV_per_atom": {"50 K": 73, "100 K": 72, "200 K": 63, "298 K": 47, "600 K": -37, "1000 K": -203}, "vibrational_entropy_J_per_K_mol_atoms": {"50 K": 1.3, "100 K": 5.0, "200 K": 12.6, "298 K": 19.0, "600 K": 33.4, "1000 K": 45.4}, "isochoric_heat_capacity_J_per_K_mol_atoms": {"50 K": 3.1, "100 K": 7.9, "200 K": 14.2, "298 K": 18.0, "600 K": 22.6, "1000 K": 24.0}, "isochoric_specific_heat_at_298_K_J_per_g_K": 0.381, "mean_on_site_force_constant_N_per_m": {"Ba": 79, "Y": 224, "Ge": 429, "N": 282}, "rms_displacement_along_one_axis_at_298_K_Å": {"Ba": 0.085, "Y": 0.062, "Ge": 0.058, "N": 0.082}, "rms_displacement_along_one_axis_at_0_K_Å": {"Ba": 0.038, "Y": 0.034, "Ge": 0.034, "N": 0.056}, "rms_displacement_by_axis_at_298_K_Å": {"Ba": {"c": 0.084, "perpendicular to c": 0.086}, "Y": {"c": 0.06, "perpendicular to c": 0.062}, "Ge": {"c": 0.058, "perpendicular to c": 0.058}, "N": {"c": 0.077, "perpendicular to c": 0.084}}}, "ground_state": {"method": "r²SCAN", "program": "dft", "energy_above_hull_meV_per_atom": 0, "magnetic_order": "none"}, "notes_on_the_results": {"notes": ["The zone's boundary is listed only where a wave doubles the cell. The softest mode there has 40% of its kinetic energy on Ba, 36% on Ge, 13% on Y and 11% on N, and moves the atoms mostly perpendicular to c. Ba moves furthest."]}, "run_times": {"this_property": ["r²SCAN single point (26 atoms, 144 k-points): 46 s on 4 vCPUs (AMD EPYC).", "r²SCAN single point, 78 runs: from 22 s (26 atoms, 144 k-points) to 92 s (52 atoms, 72 k-points) on 16 vCPUs, summing to 65 min.", "r²SCAN DFPT permittivity and Born charges with their ground state (26 atoms, 75 k-points, further k-points of its own for the field's response): 46 s on 16 vCPUs (AMD EPYC).", "phonopy, phonon spectrum and thermal properties from given force constants (26 atoms): 5 s on 4 vCPUs (AMD EPYC).", "phonopy, phonon density of states from given force constants (26 atoms): 3 s on 4 vCPUs (AMD EPYC).", "phonopy, phonon dispersion from given force constants (26 atoms): 2 s on 4 vCPUs (AMD EPYC).", "Together these used 18 vCPU-hours."]}}